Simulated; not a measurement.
{"material": "I-42d CuAlS₂(110) on Ia-3 Y₂O₃(110)", "family": "junctions of semiconductors and insulators", "design": {"substrate": "Y2O3", "film": "CuAlS2", "fit": 1}, "method": "One abrupt interface between two stoichiometric slabs in vacuum, at 0 K, with the film strained to the substrate. Indices are on the axes of each space group's standard setting. Each crystal was relaxed beforehand in r²SCAN+rVV10 in VASP. The learned potential PET-MAD ranked its faces and endings, and with D3 chose the arrangement, and but for magnetic metals and some other magnets set the film's thinning and inner displacements and each slab's far face, which DFT holds as they are. r²SCAN+rVV10 in our DFT code (PAW, 480 eV, dipole correction) relaxed up to 6 Å on each side of the interface, and the same atoms of each slab alone, for up to three pairs of endings. The values are those of the pair with the highest work of separation less the cost of its two cuts, which is the potential's less what the bare slabs gain in DFT. Band edges are those of the unstrained bulk crystals in HSE06, plus any spin–orbit shift from r²SCAN in VASP, lined up by the atoms' potentials in each slab's middle, and followed to the interface along any field there.", "check_against_measurements": {"summary": "The valence offsets were compared with published measurements on 103 pairs, whatever face was measured, and the conduction offsets on 40, many of them derived from measured gaps. They were 0.91 and 0.93 eV off (root mean square). Half of the valence offsets were within 0.38 eV, but 19 missed by over 1 eV, and the worst by 3.9 eV. Sorted afterwards, those with a face that is said to be made neutral by a partly filled plane, or with a warning of a field, did no better than predicting no change, and those with a gap of over 6 eV were about 1.2 eV off. The work and the dipole are unchecked. About a fifth of the library was added after this comparison: most of its magnets, ordered alloys and semimetals, every crystal of over 24 atoms, and those with Pr, Nd or a noble gas.", "properties": {"valence offset": {"bar": "missed, with a mean error in a change of 0.92 eV, against a bar of 0.35 and 1.76 for predicting no change", "least_change_taken_as_resolved": "0.95 eV"}, "conduction offset": {"bar": "missed, with a mean error in a change of 0.70 eV, against a bar of 0.35 and 1.42 for predicting no change", "least_change_taken_as_resolved": "0.95 eV"}}}, "known_limit": "Our DFT code often warns that a k-mesh, which is shifted off Γ, lacks the crystal's symmetry. For 107 bulk crystals with that warning, the HSE06 gaps were within 0.1 eV of VASP's. Its effect on the slabs is untested.", "warnings": ["Only those faces of Y₂O₃ that have small cells were tried, so it may have one of lower energy.", "Nothing tests how far the two crystals would react in time, or whether this interface could be grown. Other faces, endings or oxygen contents can give very different values."], "substrate": {"formula": "Y2O3", "space_group": "Ia-3", "lattice_lengths_A": [10.585, 10.585, 10.585], "face": "(110)", "cells_in_the_ending": 1, "outer_planes_before_relaxing": "Y₃O₃, YO₃ at 0.4 Å, YO₃ at 1.9 Å, Y₃O₂ at 2.2 Å", "on_the_relaxed_bare_face": "each element's outermost atom lies at a depth of 0.0 Å for O and 0.1 Å for Y", "hse06_gap_eV": 5.68, "r2scan_rvv10_gap_without_spin_orbit_coupling_eV": 4.61, "spin_orbit_coupling_included": true, "bare_ionisation_energy_eV": 5.92, "bare_electron_affinity_eV": 0.24}, "film": {"formula": "CuAlS2", "space_group": "I-42d", "lattice_lengths_A": [5.277, 5.277, 10.446], "face": "(110)", "cells_in_the_ending": 1, "outer_planes_before_relaxing": "CuAlS₂, CuAlS₂ at 1.9 Å", "on_the_relaxed_bare_face": "each element's outermost atom lies at a depth of 0.0 Å for S, 0.9 Å for Cu and 0.9 Å for Al", "note": "The lattice lengths are the unstrained crystal's, and the bare levels the strained film's.", "hse06_gap_eV": 3.14, "r2scan_rvv10_gap_without_spin_orbit_coupling_eV": 2.24, "spin_orbit_coupling_included": true, "bare_ionisation_energy_eV": 6.44, "bare_electron_affinity_eV": 3.31}, "fit": "4 cells of CuAlS₂(110) on 2 of Y₂O₃(110), with [001] along [001], in 158.5 Å² and 360 atoms; the film is strained by +1.3% and +0.3% in the plane and −0.7% along its normal", "values": {"valence_offset_eV": 2.89, "conduction_offset_eV": 0.34, "work_of_separation_J_per_m2": 1.77, "shortest_distance_across_A": 1.75, "interface_dipole_eV": 3.41, "alignment": "staggered (type II), with the lower conduction edge in Y₂O₃ and the higher valence edge in CuAlS₂"}, "standard_errors": {}, "definitions": {"valence_offset_eV": "The film's valence edge less the substrate's.", "conduction_offset_eV": "The film's conduction edge less the substrate's.", "work_of_separation_J_per_m2": "The energy to part the interface into two relaxed slabs, with the film still strained.", "shortest_distance_across_A": "The shortest distance between an atom of the substrate and one of the film.", "interface_dipole_eV": "How far joining raises the film's levels against the substrate's, from where a common vacuum level puts them."}, "search": ["the learned potential PET-MAD, with D3's dispersion, relaxed 64 placings of 2 pairs of endings, and has a work of separation of 1.87 J/m² for this one", "Y₂O₃ ends, before relaxing and in one cell of its face, in Y₃O₃, YO₃ at 0.4 Å, YO₃ at 1.9 Å, Y₃O₂ at 2.2 Å", "CuAlS₂ ends, before relaxing and in one cell of its face, in CuAlS₂, CuAlS₂ at 1.9 Å"], "other_endings": ["in the same DFT with Y₂O₃ ending in YO₃, Y₃O₂ at 0.4 Å, O at 0.6 Å, Y₃O₃ at 2.1 Å, which ranks 0.17 J/m² behind: valence offset +2.21 eV, conduction offset −0.33 eV, dipole +2.56 eV and work of separation 1.60 J/m², with a bare ionisation energy of 6.10 eV for Y₂O₃ and Al–O nearest across (its joined cell's furthest atom, of Al, moved 0.92 Å)"], "bonding": "shortest distance across 1.75 Å (Al–O, the film's atom first); contacts within 1.17 times their covalent radii and 0.7 Å of both atoms' shortest: Al–O 3.8 per nm² at 1.75–1.91 Å, Cu–O 2.5 per nm² at 2.02–2.13 Å, S–Y 5.0 per nm² at 2.62–2.91 Å", "structure": {"cell_A": [[6.111, 8.643, 0.0], [-12.223, 8.643, 0.0], [0.0, 0.0, 50.4]], "symbols": "O Y O O Y Y O O Y O Y O O O Y Y O O O Y O Y O O Y Y O O Y O Y O O O Y Y O O O Y O Y O O Y Y O O Y O Y O O O Y Y O O O Y O Y O O Y Y O O Y O Y O O O Y Y O O O Y O Y O O Y Y O O Y O Y O O O Y Y O O O Y O Y O O Y Y O O Y O Y O O O Y Y O O O Y O Y O O Y Y O O Y O Y O O O Y Y O O O Y O Y O O Y Y O O Y O Y O O O Y Y O O O Y O Y O O Y Y O O Y O Y O O O Y Y O O O Y O Y O O Y Y O O Y O Y O O O Y Y O O O Y S Cu Al S S Cu Al S S Cu Al S S Cu Al S S Cu Al S S Cu Al S S Cu Al S S Cu Al S S Cu Al S S Cu Al S S Cu Al S S Cu Al S S Cu Al S S Cu Al S S Cu Al S S Cu Al S S Cu Al S S Cu Al S S Cu Al S S Cu Al S S Cu Al S S Cu Al S S Cu Al S S Cu Al S S Cu Al S S Cu Al S S Cu Al S S Cu Al S S Cu Al S S Cu Al S S Cu Al S S Cu Al S S Cu Al S S Cu Al S S Cu Al S S Cu Al S S Cu Al S S Cu Al S S Cu Al S S Cu Al S", "substrate_atoms": 200, "positions_from_the_learned_potential_A": [[0.86, 4.26, 7.23], [-7.91, 8.86, 7.42], [-8.39, 10.98, 7.3], [-5.57, 14.57, 7.45], [1.54, 2.23, 7.6], [4.61, 6.53, 7.63], [2.45, 6.98, 7.49], [-3.71, 10.61, 7.8], [-1.24, 4.17, 7.77], [-9.96, 8.66, 7.84], [1.72, 5.35, 8.94], [5.25, 7.83, 9.18], [-6.97, 9.46, 9.24], [-8.18, 13.87, 9.22], [-7.81, 11.64, 9.33], [-1.72, 7.27, 9.25], [-5.62, 12.03, 9.47], [2.09, 3.11, 9.52], [-0.47, 5.4, 9.47], [-4.75, 9.9, 9.58], [-0.73, 8.54, 10.89], [4.38, 6.63, 11.01], [2.06, 6.44, 10.96], [-0.46, 2.31, 11.15], [-1.51, 4.33, 11.23], [-7.64, 8.64, 11.24], [-5.64, 14.98, 11.29], [-8.17, 10.86, 11.46], [-10.49, 10.67, 11.46], [-5.37, 8.72, 11.55], [-1.33, 7.42, 12.85], [-5.64, 11.88, 12.93], [-8.17, 14.23, 12.94], [-0.47, 5.26, 13.01], [1.73, 5.68, 13.09], [-4.38, 10.0, 13.09], [2.06, 3.47, 13.17], [0.86, 7.84, 13.25], [-11.36, 9.45, 13.26], [-7.84, 12.02, 13.33], [3.92, 8.64, 14.64], [-4.78, 13.1, 14.72], [-2.33, 6.71, 14.72], [-8.44, 10.48, 14.88], [-7.64, 15.12, 14.96], [1.53, 2.16, 14.96], [-0.73, 2.48, 15.04], [2.33, 6.25, 15.2], [1.73, 8.5, 15.21], [-6.97, 12.97, 15.28], [-4.38, 9.58, 16.59], [2.19, 3.52, 16.67], [-0.86, 5.12, 16.68], [-11.23, 9.5, 16.75], [-1.73, 7.28, 16.83], [-7.84, 11.6, 16.83], [0.47, 7.7, 16.92], [5.12, 7.38, 16.99], [-6.58, 9.72, 17.0], [1.33, 5.54, 17.08], [-6.84, 12.87, 18.39], [1.33, 2.3, 18.46], [-4.05, 10.76, 18.47], [2.58, 6.62, 18.62], [-7.64, 8.64, 18.7], [-1.53, 4.32, 18.7], [-8.69, 10.66, 18.79], [-2.06, 6.52, 18.94], [-7.44, 14.98, 18.95], [0.73, 4.41, 19.02], [-7.49, 11.75, 20.34], [0.47, 7.59, 20.46], [-11.19, 9.91, 20.45], [-6.6, 9.57, 20.52], [-4.41, 9.97, 20.53], [1.73, 5.68, 20.56], [5.13, 7.8, 20.64], [-5.28, 12.14, 20.72], [-8.34, 13.79, 20.69], [-1.74, 7.71, 20.8], [0.94, 4.28, 22.18], [-7.83, 8.78, 22.26], [-8.43, 10.98, 22.25], [-5.4, 14.82, 22.4], [-10.65, 10.78, 22.47], [4.53, 6.5, 22.44], [2.3, 6.88, 22.56], [-3.81, 10.4, 22.68], [-1.34, 4.19, 22.67], [-10.05, 8.6, 22.85], [1.77, 5.25, 24.02], [5.2, 7.84, 24.23], [-6.91, 9.52, 24.19], [-8.33, 13.55, 23.66], [-7.73, 11.67, 24.38], [-1.69, 7.25, 24.29], [-5.44, 11.91, 24.33], [-10.07, 11.64, 24.66], [-0.46, 5.49, 24.41], [-4.8, 9.73, 24.48], [-2.2, 12.9, 7.23], [1.26, 8.86, 7.42], [0.77, 10.98, 7.3], [-2.52, 5.92, 7.45], [-1.51, 10.87, 7.6], [-4.56, 6.53, 7.63], [-6.72, 6.98, 7.49], [-0.66, 1.96, 7.8], [-4.3, 12.81, 7.77], [-0.79, 8.66, 7.84], [-7.44, 5.35, 8.94], [-3.91, 7.83, 9.18], [2.2, 9.46, 9.24], [-5.13, 5.23, 9.22], [1.35, 11.64, 9.33], [-4.77, 15.91, 9.25], [-2.56, 3.38, 9.47], [-0.97, 11.75, 9.52], [-3.52, 14.04, 9.47], [-1.69, 1.26, 9.58], [-9.9, 8.54, 10.89], [-4.79, 6.63, 11.01], [-7.11, 6.44, 10.96], [-3.52, 10.95, 11.15], [-4.57, 12.97, 11.23], [1.52, 8.64, 11.24], [-2.58, 6.34, 11.29], [1.0, 10.86, 11.46], [-1.32, 10.67, 11.46], [3.8, 8.72, 11.55], [-4.38, 16.06, 12.85], [-2.58, 3.24, 12.93], [-5.12, 5.59, 12.94], [-3.53, 13.9, 13.01], [-7.44, 5.68, 13.09], [-1.33, 1.36, 13.09], [-0.99, 12.11, 13.17], [-8.31, 7.84, 13.25], [-2.19, 9.45, 13.26], [1.33, 12.02, 13.33], [-5.25, 8.64, 14.64], [-1.73, 4.46, 14.72], [-5.38, 15.36, 14.72], [0.73, 10.48, 14.88], [-4.58, 6.48, 14.96], [-1.53, 10.8, 14.96], [-3.78, 11.13, 15.04], [-6.84, 6.25, 15.2], [-7.44, 8.5, 15.21], [-3.92, 4.33, 15.28], [-1.33, 0.94, 16.59], [-0.86, 12.16, 16.67], [-3.92, 13.77, 16.68], [-2.06, 9.5, 16.75], [-4.78, 15.92, 16.83], [1.33, 11.6, 16.83], [-8.69, 7.7, 16.92], [-4.05, 7.38, 16.99], [2.58, 9.72, 17.0], [-7.84, 5.54, 17.08], [-3.78, 4.23, 18.39], [-1.73, 10.94, 18.46], [-0.99, 2.12, 18.47], [-6.58, 6.62, 18.62], [1.53, 8.64, 18.7], [-4.58, 12.96, 18.7], [0.47, 10.66, 18.79], [-5.12, 15.17, 18.94], [-4.38, 6.34, 18.95], [-2.33, 13.05, 19.02], [1.74, 11.73, 20.36], [-8.7, 7.56, 20.44], [-2.07, 9.9, 20.44], [2.57, 9.58, 20.56], [-1.32, 1.36, 20.56], [-7.47, 5.69, 20.57], [-4.07, 7.77, 20.67], [-2.16, 3.53, 20.7], [-5.27, 5.11, 20.76], [-10.9, 7.7, 20.8], [-2.29, 12.98, 22.16], [1.27, 8.78, 22.24], [0.67, 11.0, 22.23], [-2.37, 6.2, 22.39], [-1.57, 10.8, 22.48], [-4.63, 6.44, 22.39], [-6.87, 6.79, 22.54], [-0.64, 1.85, 22.67], [-4.44, 12.81, 22.61], [-0.91, 8.62, 22.81], [-1.46, 13.92, 24.11], [-3.97, 7.56, 24.49], [2.02, 9.43, 24.55], [-5.26, 5.23, 24.15], [1.25, 11.69, 24.31], [-4.9, 15.94, 24.28], [-2.82, 3.08, 23.69], [-1.01, 11.81, 24.39], [-3.76, 13.99, 24.62], [4.28, 9.88, 24.38], [-0.58, 5.7, 43.17], [4.6, 9.65, 42.28], [1.33, 11.86, 42.24], [2.41, 9.99, 42.8], [2.58, 6.77, 41.02], [-1.1, 4.78, 41.17], [1.73, 8.87, 41.0], [-0.54, 8.97, 40.93], [2.5, 9.98, 39.14], [-4.38, 3.51, 39.19], [-1.35, 1.37, 39.15], [-0.58, 5.71, 39.11], [-0.6, 8.92, 37.31], [1.71, 8.91, 37.29], [-1.34, 4.58, 37.28], [2.5, 6.75, 37.26], [-0.55, 5.67, 35.46], [-1.35, 1.35, 35.42], [-4.4, 3.5, 35.43], [2.46, 10.0, 35.41], [2.46, 6.76, 33.6], [-1.35, 4.59, 33.59], [1.71, 8.9, 33.58], [-0.55, 8.91, 33.55], [2.5, 9.99, 31.75], [-4.41, 3.51, 31.72], [-1.34, 1.34, 31.73], [-0.6, 5.68, 31.7], [-0.6, 8.93, 29.9], [1.71, 8.94, 29.84], [-1.35, 4.59, 29.87], [2.52, 6.77, 29.89], [-0.53, 5.74, 28.1], [-1.44, 1.35, 28.06], [-4.37, 3.53, 28.12], [2.4, 10.0, 27.9], [2.47, 6.79, 26.28], [4.78, 6.99, 26.13], [1.5, 8.81, 26.12], [-0.69, 8.88, 26.23], [-0.58, 12.18, 43.17], [-1.51, 7.49, 42.28], [-4.78, 9.7, 42.24], [-3.7, 7.83, 42.8], [-3.53, 4.61, 41.02], [-1.1, 11.26, 41.17], [-4.38, 6.71, 41.0], [-6.65, 6.81, 40.93], [-3.62, 7.81, 39.14], [-4.38, 9.99, 39.19], [-1.35, 7.85, 39.15], [-0.58, 12.19, 39.11], [-6.71, 6.76, 37.31], [-4.41, 6.75, 37.29], [-1.34, 11.06, 37.28], [-3.61, 4.59, 37.26], [-0.55, 12.15, 35.46], [-1.35, 7.83, 35.42], [-4.4, 9.99, 35.43], [-3.65, 7.84, 35.41], [-3.65, 4.6, 33.6], [-1.35, 11.08, 33.59], [-4.4, 6.74, 33.58], [-6.66, 6.75, 33.55], [-3.61, 7.83, 31.75], [-4.41, 10.0, 31.72], [-1.34, 7.83, 31.73], [-0.6, 12.16, 31.7], [-6.69, 6.77, 29.91], [-4.37, 6.84, 29.79], [-1.35, 11.07, 29.86], [-3.6, 4.63, 29.92], [-0.52, 12.22, 28.08], [-1.54, 7.84, 28.09], [-4.38, 9.88, 28.15], [-3.78, 7.78, 27.82], [-3.49, 4.62, 26.37], [-1.17, 4.71, 26.19], [-4.78, 6.32, 25.54], [-6.82, 6.79, 26.24], [-6.69, 10.02, 43.17], [-1.51, 13.97, 42.28], [-4.78, 16.18, 42.24], [-3.7, 14.32, 42.8], [-3.53, 11.1, 41.02], [-7.21, 9.1, 41.17], [-4.38, 13.19, 41.0], [-6.65, 13.3, 40.93], [-3.62, 14.3, 39.14], [-10.49, 7.83, 39.19], [-7.46, 5.69, 39.15], [-6.69, 10.03, 39.11], [-6.71, 13.24, 37.31], [-4.41, 13.24, 37.29], [-7.45, 8.9, 37.28], [-3.61, 11.07, 37.26], [-6.67, 9.99, 35.46], [-7.46, 5.67, 35.42], [-10.51, 7.83, 35.43], [-3.65, 14.32, 35.41], [-3.65, 11.08, 33.6], [-7.46, 8.91, 33.59], [-4.4, 13.23, 33.58], [-6.66, 13.23, 33.55], [-3.61, 14.31, 31.75], [-10.52, 7.83, 31.72], [-7.45, 5.66, 31.73], [-6.71, 10.0, 31.7], [-6.67, 13.26, 29.94], [-4.35, 13.3, 29.8], [-7.45, 8.9, 29.85], [-3.61, 11.09, 29.91], [-6.67, 10.02, 28.02], [-7.6, 5.69, 28.09], [-10.48, 7.72, 28.1], [-3.73, 14.26, 27.85], [-3.52, 11.09, 26.44], [-1.22, 11.08, 26.27], [-4.71, 12.93, 25.73], [-6.77, 13.48, 26.36], [5.53, 7.86, 43.17], [-7.63, 11.81, 42.28], [1.33, 5.38, 42.24], [2.41, 3.51, 42.8], [-9.64, 8.93, 41.02], [-7.21, 15.58, 41.17], [-10.49, 11.03, 41.0], [-0.54, 2.49, 40.93], [-9.73, 12.14, 39.14], [1.73, 5.67, 39.19], [-7.46, 12.17, 39.15], [5.53, 7.87, 39.11], [-0.6, 2.44, 37.31], [1.71, 2.43, 37.29], [4.77, 6.74, 37.28], [-9.72, 8.91, 37.26], [-6.67, 16.47, 35.46], [-7.46, 12.16, 35.42], [1.71, 5.66, 35.43], [2.46, 3.52, 35.41], [-9.77, 8.92, 33.6], [4.76, 6.75, 33.59], [1.71, 2.42, 33.58], [-0.55, 2.43, 33.55], [-9.72, 12.15, 31.75], [1.71, 5.67, 31.72], [-7.45, 12.15, 31.73], [5.51, 7.84, 31.7], [-0.6, 2.46, 29.91], [1.7, 2.43, 29.87], [-7.44, 15.39, 29.85], [-9.72, 8.91, 29.87], [5.57, 7.9, 28.08], [-7.45, 12.16, 28.07], [1.72, 5.65, 28.1], [2.47, 3.52, 27.99], [-9.78, 8.91, 26.27], [-7.48, 8.94, 26.14], [1.6, 2.39, 26.2], [-0.59, 2.51, 26.31]], "relaxed_positions_A": [[0.86, 4.26, 7.23], [-7.91, 8.86, 7.42], [-8.39, 10.98, 7.3], [-5.57, 14.57, 7.45], [1.54, 2.23, 7.6], [4.61, 6.53, 7.63], [2.45, 6.98, 7.49], [-3.71, 10.61, 7.8], [-1.24, 4.17, 7.77], [-9.96, 8.66, 7.84], [1.72, 5.35, 8.94], [5.25, 7.83, 9.18], [-6.97, 9.46, 9.24], [-8.18, 13.87, 9.22], [-7.81, 11.64, 9.33], [-1.72, 7.27, 9.25], [-5.62, 12.03, 9.47], [2.09, 3.11, 9.52], [-0.47, 5.4, 9.47], [-4.75, 9.9, 9.58], [-0.73, 8.54, 10.89], [4.38, 6.63, 11.01], [2.06, 6.44, 10.96], [-0.46, 2.31, 11.15], [-1.51, 4.33, 11.23], [-7.64, 8.64, 11.24], [-5.64, 14.98, 11.29], [-8.17, 10.86, 11.46], [-10.49, 10.67, 11.46], [-5.37, 8.72, 11.55], [-1.33, 7.42, 12.85], [-5.64, 11.88, 12.93], [-8.17, 14.23, 12.94], [-0.47, 5.26, 13.01], [1.73, 5.68, 13.09], [-4.38, 10.0, 13.09], [2.06, 3.47, 13.17], [0.86, 7.84, 13.25], [-11.36, 9.45, 13.26], [-7.84, 12.02, 13.33], [3.92, 8.64, 14.64], [-4.78, 13.1, 14.72], [-2.33, 6.71, 14.72], [-8.44, 10.48, 14.88], [-7.64, 15.12, 14.96], [1.53, 2.16, 14.96], [-0.73, 2.48, 15.04], [2.33, 6.25, 15.2], [1.73, 8.5, 15.21], [-6.97, 12.97, 15.28], [-4.38, 9.58, 16.59], [2.19, 3.52, 16.67], [-0.86, 5.12, 16.68], [-11.23, 9.5, 16.75], [-1.73, 7.28, 16.83], [-7.84, 11.6, 16.83], [0.47, 7.7, 16.92], [5.12, 7.38, 16.99], [-6.58, 9.72, 17.0], [1.33, 5.54, 17.08], [-6.84, 12.87, 18.39], [1.33, 2.3, 18.46], [-4.05, 10.76, 18.47], [2.58, 6.62, 18.62], [-7.64, 8.64, 18.7], [-1.53, 4.32, 18.7], [-8.69, 10.66, 18.79], [-2.06, 6.52, 18.94], [-7.44, 14.98, 18.95], [0.73, 4.41, 19.02], [-7.49, 11.74, 20.36], [0.46, 7.59, 20.45], [-11.19, 9.91, 20.44], [-6.6, 9.56, 20.51], [-4.41, 9.98, 20.54], [1.73, 5.68, 20.57], [5.13, 7.81, 20.62], [-5.27, 12.14, 20.72], [-8.33, 13.8, 20.67], [-1.75, 7.71, 20.81], [0.94, 4.28, 22.16], [-7.84, 8.78, 22.26], [-8.44, 10.97, 22.22], [-5.4, 14.82, 22.39], [-10.65, 10.77, 22.48], [4.53, 6.5, 22.44], [2.29, 6.88, 22.55], [-3.82, 10.4, 22.68], [-1.34, 4.18, 22.67], [-10.05, 8.58, 22.84], [1.78, 5.24, 24.02], [5.2, 7.84, 24.21], [-6.92, 9.53, 24.17], [-8.34, 13.52, 23.58], [-7.72, 11.68, 24.39], [-1.7, 7.23, 24.31], [-5.44, 11.91, 24.33], [-10.06, 11.66, 24.65], [-0.46, 5.49, 24.39], [-4.81, 9.73, 24.49], [-2.2, 12.9, 7.23], [1.26, 8.86, 7.42], [0.77, 10.98, 7.3], [-2.52, 5.92, 7.45], [-1.51, 10.87, 7.6], [-4.56, 6.53, 7.63], [-6.72, 6.98, 7.49], [-0.66, 1.96, 7.8], [-4.3, 12.81, 7.77], [-0.79, 8.66, 7.84], [-7.44, 5.35, 8.94], [-3.91, 7.83, 9.18], [2.2, 9.46, 9.24], [-5.13, 5.23, 9.22], [1.35, 11.64, 9.33], [-4.77, 15.91, 9.25], [-2.56, 3.38, 9.47], [-0.97, 11.75, 9.52], [-3.52, 14.04, 9.47], [-1.69, 1.26, 9.58], [-9.9, 8.54, 10.89], [-4.79, 6.63, 11.01], [-7.11, 6.44, 10.96], [-3.52, 10.95, 11.15], [-4.57, 12.97, 11.23], [1.52, 8.64, 11.24], [-2.58, 6.34, 11.29], [1.0, 10.86, 11.46], [-1.32, 10.67, 11.46], [3.8, 8.72, 11.55], [-4.38, 16.06, 12.85], [-2.58, 3.24, 12.93], [-5.12, 5.59, 12.94], [-3.53, 13.9, 13.01], [-7.44, 5.68, 13.09], [-1.33, 1.36, 13.09], [-0.99, 12.11, 13.17], [-8.31, 7.84, 13.25], [-2.19, 9.45, 13.26], [1.33, 12.02, 13.33], [-5.25, 8.64, 14.64], [-1.73, 4.46, 14.72], [-5.38, 15.36, 14.72], [0.73, 10.48, 14.88], [-4.58, 6.48, 14.96], [-1.53, 10.8, 14.96], [-3.78, 11.13, 15.04], [-6.84, 6.25, 15.2], [-7.44, 8.5, 15.21], [-3.92, 4.33, 15.28], [-1.33, 0.94, 16.59], [-0.86, 12.16, 16.67], [-3.92, 13.77, 16.68], [-2.06, 9.5, 16.75], [-4.78, 15.92, 16.83], [1.33, 11.6, 16.83], [-8.69, 7.7, 16.92], [-4.05, 7.38, 16.99], [2.58, 9.72, 17.0], [-7.84, 5.54, 17.08], [-3.78, 4.23, 18.39], [-1.73, 10.94, 18.46], [-0.99, 2.12, 18.47], [-6.58, 6.62, 18.62], [1.53, 8.64, 18.7], [-4.58, 12.96, 18.7], [0.47, 10.66, 18.79], [-5.12, 15.17, 18.94], [-4.38, 6.34, 18.95], [-2.33, 13.05, 19.02], [1.75, 11.73, 20.38], [-8.71, 7.57, 20.42], [-2.08, 9.9, 20.42], [2.58, 9.58, 20.55], [-1.31, 1.37, 20.56], [-7.47, 5.69, 20.57], [-4.07, 7.78, 20.65], [-2.14, 3.53, 20.69], [-5.26, 5.11, 20.74], [-10.9, 7.71, 20.81], [-2.29, 12.98, 22.13], [1.26, 8.79, 22.24], [0.65, 10.99, 22.21], [-2.38, 6.19, 22.38], [-1.57, 10.79, 22.48], [-4.63, 6.45, 22.39], [-6.88, 6.79, 22.51], [-0.64, 1.85, 22.67], [-4.44, 12.8, 22.62], [-0.92, 8.61, 22.8], [-1.45, 13.92, 24.1], [-3.97, 7.56, 24.45], [2.01, 9.44, 24.53], [-5.26, 5.23, 24.13], [1.24, 11.69, 24.31], [-4.91, 15.93, 24.3], [-2.86, 3.04, 23.59], [-1.02, 11.8, 24.37], [-3.75, 13.99, 24.59], [4.26, 9.86, 24.36], [-0.58, 5.73, 43.17], [4.59, 9.68, 42.28], [1.33, 11.89, 42.24], [2.41, 10.03, 42.8], [2.57, 6.81, 41.02], [-1.1, 4.81, 41.17], [1.73, 8.9, 41.0], [-0.54, 9.01, 40.93], [2.49, 10.01, 39.14], [-4.39, 3.54, 39.19], [-1.35, 1.4, 39.15], [-0.58, 5.74, 39.11], [-0.6, 8.95, 37.31], [1.7, 8.95, 37.29], [-1.35, 4.62, 37.28], [2.5, 6.78, 37.26], [-0.56, 5.7, 35.46], [-1.35, 1.39, 35.42], [-4.4, 3.54, 35.43], [2.45, 10.04, 35.41], [2.45, 6.79, 33.6], [-1.35, 4.63, 33.59], [1.71, 8.94, 33.57], [-0.56, 8.94, 33.55], [2.5, 10.02, 31.75], [-4.41, 3.55, 31.72], [-1.35, 1.38, 31.73], [-0.6, 5.71, 31.7], [-0.6, 8.96, 29.89], [1.71, 8.96, 29.85], [-1.35, 4.63, 29.88], [2.52, 6.79, 29.87], [-0.53, 5.76, 28.09], [-1.43, 1.4, 28.07], [-4.36, 3.55, 28.11], [2.4, 10.02, 27.88], [2.45, 6.79, 26.26], [4.76, 7.03, 26.13], [1.49, 8.83, 26.11], [-0.69, 8.9, 26.19], [-0.58, 12.22, 43.17], [-1.52, 7.52, 42.28], [-4.78, 9.73, 42.24], [-3.7, 7.87, 42.8], [-3.54, 4.65, 41.02], [-1.1, 11.29, 41.17], [-4.38, 6.74, 41.0], [-6.65, 6.85, 40.93], [-3.62, 7.85, 39.14], [-4.39, 10.02, 39.19], [-1.35, 7.88, 39.15], [-0.58, 12.22, 39.11], [-6.71, 6.79, 37.31], [-4.41, 6.79, 37.29], [-1.35, 11.1, 37.28], [-3.61, 4.62, 37.26], [-0.56, 12.19, 35.46], [-1.35, 7.87, 35.42], [-4.4, 10.02, 35.43], [-3.66, 7.88, 35.41], [-3.66, 4.63, 33.6], [-1.35, 11.11, 33.59], [-4.4, 6.78, 33.57], [-6.67, 6.78, 33.55], [-3.61, 7.86, 31.75], [-4.41, 10.03, 31.72], [-1.35, 7.86, 31.73], [-0.6, 12.2, 31.7], [-6.7, 6.8, 29.9], [-4.37, 6.86, 29.79], [-1.35, 11.1, 29.87], [-3.6, 4.65, 29.91], [-0.52, 12.24, 28.08], [-1.53, 7.87, 28.07], [-4.36, 9.88, 28.15], [-3.78, 7.78, 27.78], [-3.48, 4.62, 26.33], [-1.14, 4.71, 26.18], [-4.77, 6.34, 25.54], [-6.83, 6.8, 26.21], [-6.69, 10.06, 43.17], [-1.52, 14.0, 42.28], [-4.78, 16.21, 42.24], [-3.7, 14.35, 42.8], [-3.54, 11.13, 41.02], [-7.21, 9.13, 41.17], [-4.38, 13.22, 41.0], [-6.65, 13.33, 40.93], [-3.62, 14.33, 39.14], [-10.5, 7.86, 39.19], [-7.46, 5.72, 39.15], [-6.7, 10.06, 39.11], [-6.71, 13.28, 37.31], [-4.41, 13.27, 37.29], [-7.46, 8.94, 37.28], [-3.61, 11.1, 37.26], [-6.67, 10.02, 35.46], [-7.47, 5.71, 35.42], [-10.51, 7.86, 35.43], [-3.66, 14.36, 35.41], [-3.66, 11.12, 33.6], [-7.47, 8.95, 33.59], [-4.4, 13.26, 33.57], [-6.67, 13.27, 33.55], [-3.61, 14.35, 31.75], [-10.52, 7.87, 31.72], [-7.46, 5.7, 31.73], [-6.71, 10.04, 31.7], [-6.68, 13.29, 29.93], [-4.36, 13.32, 29.8], [-7.45, 8.94, 29.85], [-3.61, 11.11, 29.89], [-6.66, 10.05, 28.0], [-7.6, 5.72, 28.08], [-10.48, 7.73, 28.09], [-3.74, 14.26, 27.82], [-3.52, 11.1, 26.43], [-1.21, 11.12, 26.27], [-4.7, 12.95, 25.74], [-6.78, 13.51, 26.3], [5.53, 7.89, 43.17], [-7.63, 11.84, 42.28], [1.33, 5.41, 42.24], [2.41, 3.55, 42.8], [-9.65, 8.97, 41.02], [-7.21, 15.62, 41.17], [-10.49, 11.06, 41.0], [-0.54, 2.52, 40.93], [-9.73, 12.17, 39.14], [1.73, 5.7, 39.19], [-7.46, 12.2, 39.15], [5.53, 7.9, 39.11], [-0.6, 2.47, 37.31], [1.7, 2.47, 37.29], [4.76, 6.78, 37.28], [-9.72, 8.94, 37.26], [-6.67, 16.51, 35.46], [-7.47, 12.19, 35.42], [1.71, 5.7, 35.43], [2.45, 3.55, 35.41], [-9.77, 8.95, 33.6], [4.76, 6.79, 33.59], [1.71, 2.46, 33.57], [-0.56, 2.46, 33.55], [-9.73, 12.19, 31.75], [1.7, 5.71, 31.72], [-7.46, 12.18, 31.73], [5.51, 7.88, 31.7], [-0.6, 2.49, 29.91], [1.71, 2.45, 29.87], [-7.44, 15.42, 29.86], [-9.72, 8.93, 29.85], [5.57, 7.93, 28.07], [-7.43, 12.21, 28.05], [1.72, 5.66, 28.1], [2.47, 3.53, 27.97], [-9.79, 8.92, 26.24], [-7.46, 8.98, 26.14], [1.61, 2.4, 26.2], [-0.58, 2.5, 26.26]], "largest_force_eV_per_A": 0.036}, "run_times": ["structure search with the learned potential PET-MAD and D3 (360 atoms): 857 s on 16 vCPUs (Intel Xeon).", "r²SCAN+rVV10 potentials and edges of a bulk crystal in our DFT code, 2 runs (8 to 40 atoms): 6 to 9 s each on 16 vCPUs (AMD EPYC).", "HSE06 band edges of a bulk crystal in our DFT code (40 atoms): 12 s on 60 vCPUs (AMD EPYC).", "HSE06 band edges of a bulk crystal in our DFT code (8 atoms): 15 s on 16 vCPUs (AMD EPYC).", "r²SCAN+rVV10 relaxation of a slab in our DFT code (360 atoms): 1,839 s on 60 vCPUs (Intel Xeon).", "r²SCAN+rVV10 single point of a slab in our DFT code, 5 runs (160 to 360 atoms): 94 to 974 s each on 16 vCPUs (AMD EPYC).", "r²SCAN+rVV10 relaxation of a slab in our DFT code, 4 runs (160 to 360 atoms): 213 to 3,664 s each on 16 vCPUs (AMD EPYC).", "r²SCAN+rVV10 relaxation of a slab in our DFT code, with no result as it stopped with an error, 2 runs: 932 to 950 s each on 16 vCPUs (Intel Xeon)."]}